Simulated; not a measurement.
{"material": "F-43m BN(100) on I4mm Pb₂ZrTiO₆(110) [perovskite (100)]", "family": "junctions of semiconductors and insulators", "design": {"substrate": "Pb2ZrTiO6", "film": "BN F-43m", "fit": 1}, "method": "One abrupt interface between two stoichiometric slabs in vacuum, at 0 K, with the film strained to the substrate. Indices are on the axes of each space group's standard setting. Each crystal was relaxed beforehand in r²SCAN+rVV10 in VASP. The learned potential PET-MAD ranked its faces and endings, and with D3 chose the arrangement, and but for magnetic metals and some other magnets set the film's thinning and inner displacements and each slab's far face, which DFT holds as they are. r²SCAN+rVV10 in our DFT code (PAW, 480 eV, dipole correction) relaxed up to 6 Å on each side of the interface, and the same atoms of each slab alone, for up to three pairs of endings. The values are those of the pair with the highest work of separation less the cost of its two cuts, which is the potential's less what the bare slabs gain in DFT. Band edges are those of the unstrained bulk crystals in HSE06, plus any spin–orbit shift, lined up by the atoms' potentials in each slab's middle, and followed to the interface along any field there. The spin–orbit shifts of Pb₂ZrTiO₆ are HSE06's own, on that build. They're how far the whole zone's edges move, against the mean potential, when the coupling is turned on.", "check_against_measurements": {"summary": "The valence offsets were compared with published measurements on 103 pairs, whatever face was measured, and the conduction offsets on 40, many of them derived from measured gaps. They were 0.91 and 0.93 eV off (root mean square). Half of the valence offsets were within 0.38 eV, but 19 missed by over 1 eV, and the worst by 3.9 eV. Sorted afterwards, those with a face that is said to be made neutral by a partly filled plane, or with a warning of a field, did no better than predicting no change, and those with a gap of over 6 eV were about 1.2 eV off. The work and the dipole are unchecked. About a fifth of the library was added after this comparison: most of its magnets, ordered alloys and semimetals, every crystal of over 24 atoms, and those with Pr, Nd or a noble gas.", "properties": {"valence offset": {"bar": "missed, with a mean error in a change of 0.92 eV, against a bar of 0.35 and 1.76 for predicting no change", "least_change_taken_as_resolved": "0.95 eV"}, "conduction offset": {"bar": "missed, with a mean error in a change of 0.70 eV, against a bar of 0.35 and 1.42 for predicting no change", "least_change_taken_as_resolved": "0.95 eV"}}}, "known_limit": "Our DFT code often warns that a k-mesh, which is shifted off Γ, lacks the crystal's symmetry. For 107 bulk crystals with that warning, the HSE06 gaps were within 0.1 eV of VASP's. Its effect on the slabs is untested.", "warnings": ["Pb₂ZrTiO₆ is a small ordered cell, which stands for a crystal whose mixed atoms are usually disordered. Its gap and band edges may differ from a random one's by a few tenths of an eV.", "Nothing tests how far the two crystals would react in time, or whether this interface could be grown. Other faces, endings or oxygen contents can give very different values."], "caution": "Some of these results are doubtful; see the notes after them.", "substrate": {"formula": "Pb2ZrTiO6", "space_group": "I4mm", "lattice_lengths_A": [5.683, 5.683, 8.287], "face": "(110)", "cells_in_the_ending": 1, "outer_planes_before_relaxing": "ZrTiO₄, Pb₂O₂ at 2.0 Å", "on_the_relaxed_bare_face": "each element's outermost atom lies at a depth of 0.0 Å for O, 0.3 Å for Zr, 0.3 Å for Ti and 1.6 Å for Pb", "hse06_gap_eV": 3.11, "r2scan_rvv10_gap_without_spin_orbit_coupling_eV": 2.58, "spin_orbit_coupling_included": true, "bare_ionisation_energy_eV": 6.21, "bare_electron_affinity_eV": 3.09}, "film": {"formula": "BN", "space_group": "F-43m", "lattice_lengths_A": [3.611, 3.611, 3.611], "face": "(100)", "cells_in_the_ending": 2, "outer_planes_before_relaxing": "B, N₂ at 0.9 Å, B₂ at 1.8 Å, N₂ at 2.7 Å", "on_the_relaxed_bare_face": "each element's outermost atom lies at a depth of 0.0 Å for B and 0.4 Å for N", "note": "The lattice lengths are the unstrained crystal's, and the bare levels the strained film's.", "hse06_gap_eV": 5.79, "r2scan_rvv10_gap_without_spin_orbit_coupling_eV": 4.96, "spin_orbit_coupling_included": false, "bare_ionisation_energy_eV": 6.47, "bare_electron_affinity_eV": 0.68}, "fit": "10 cells of BN(100) on 2 of Pb₂ZrTiO₆(110), with [02-1] along [1-10], in 66.6 Å² and 260 atoms; the film is strained by +2.6% and −0.4% in the plane and −0.4% along its normal", "values": {"valence_offset_eV": 0.88, "conduction_offset_eV": 3.56, "work_of_separation_J_per_m2": 2.91, "shortest_distance_across_A": 1.38, "interface_dipole_eV": 1.15, "alignment": "staggered (type II), with the lower conduction edge in Pb₂ZrTiO₆ and the higher valence edge in BN"}, "standard_errors": {}, "definitions": {"valence_offset_eV": "The film's valence edge less the substrate's.", "conduction_offset_eV": "The film's conduction edge less the substrate's.", "work_of_separation_J_per_m2": "The energy to part the interface into two relaxed slabs, with the film still strained.", "shortest_distance_across_A": "The shortest distance between an atom of the substrate and one of the film.", "interface_dipole_eV": "How far joining raises the film's levels against the substrate's, from where a common vacuum level puts them."}, "search": ["the learned potential PET-MAD, with D3's dispersion, relaxed 32 placings of 4 pairs of endings, and has a work of separation of 3.04 J/m² for this one", "Pb₂ZrTiO₆ ends, before relaxing and in one cell of its face, in ZrTiO₄, Pb₂O₂ at 2.0 Å", "BN(100) is made neutral by a partly filled outer plane, and ends, before relaxing and in 2 cells of its face, in B, N₂ at 0.9 Å, B₂ at 1.8 Å, N₂ at 2.7 Å", "Pb₂ZrTiO₆'s indices are on its ordered cell's axes, and its (110) is the (100) face of its parent perovskite"], "other_endings": ["in the same DFT with Pb₂ZrTiO₆ ending in Pb₂O₂, ZrTiO₄ at 2.1 Å, which ranks 1.30 J/m² behind: valence offset +0.85 eV, conduction offset +3.53 eV, dipole +1.72 eV and work of separation 1.65 J/m², with a bare ionisation energy of 5.60 eV for Pb₂ZrTiO₆ and B–O nearest across (its joined cell's furthest atom, of Pb, moved 0.93 Å; less sure, for a field in a slab)"], "bonding": "shortest distance across 1.38 Å (B–O, the film's atom first); contacts within 1.17 times their covalent radii and 0.7 Å of both atoms' shortest: B–O 7.5 per nm² at 1.38–1.42 Å, N–Ti 4.5 per nm² at 2.05–2.63 Å, N–Zr 7.5 per nm² at 2.22–2.86 Å", "structure": {"cell_A": [[5.595, 5.769, 0.0], [-5.949, 5.769, 0.0], [0.0, 0.0, 46.08]], "symbols": "O Pb Pb O Zr Ti O O O O O Pb Pb O Zr Ti O O O O O Pb Pb O Zr Ti O O O O O Pb Pb O Zr Ti O O O O O Pb Pb O Zr Ti O O O O O Pb Pb O Zr Ti O O O O O Pb Pb O Zr Ti O O O O O Pb Pb O Zr Ti O O O O O Pb Pb O Zr Ti O O O O O Pb Pb O Zr Ti O O O O B N N B B N N B B N N B B N N B B N N B B N N B B N N B B N N B B N N B B N N B B N N B B N N B B N N B B N N B B N N B B N N B B N N B B N N B B N N B B N N B B N N B B N N B B N N B B N N B B N N B B N N B B N N B B N N B B N N B B N N B B N N B B N N B B N N B B N N B B N N B B N N B B N N B B N N B B N N B B N N B", "substrate_atoms": 100, "positions_from_the_learned_potential_A": [[-1.15, 7.33, 6.51], [-1.85, 9.63, 6.61], [1.29, 1.42, 6.54], [1.71, 3.7, 6.64], [-1.45, 6.9, 8.51], [1.47, 4.09, 8.47], [-2.52, 8.63, 8.56], [-0.03, 5.16, 8.4], [2.82, 5.53, 8.43], [0.63, 2.26, 8.61], [1.75, 3.92, 10.48], [-4.52, 7.1, 10.62], [-1.76, 9.86, 10.57], [-1.23, 6.88, 10.6], [1.51, 4.14, 12.56], [-1.45, 7.01, 12.56], [0.11, 5.5, 12.56], [-2.77, 8.28, 12.56], [0.28, 2.45, 12.56], [3.16, 5.42, 12.56], [-1.26, 6.82, 14.51], [-1.7, 10.05, 14.56], [-4.5, 7.16, 14.56], [1.72, 3.93, 14.62], [-1.47, 7.02, 16.57], [1.52, 4.12, 16.57], [-2.87, 8.38, 16.57], [0.2, 5.4, 16.57], [3.07, 5.33, 16.57], [0.36, 2.53, 16.57], [1.72, 3.93, 18.52], [-4.5, 7.16, 18.58], [-1.7, 10.05, 18.58], [-1.26, 6.82, 18.64], [1.63, 4.06, 20.59], [-1.48, 7.02, 20.66], [0.16, 5.44, 20.68], [-2.76, 8.29, 20.58], [0.26, 2.5, 20.54], [3.1, 5.52, 20.64], [-1.26, 6.75, 22.64], [-1.52, 10.26, 22.54], [-4.45, 7.2, 22.84], [1.8, 3.79, 22.68], [-1.12, 6.29, 24.87], [2.03, 4.31, 24.6], [-2.6, 8.66, 24.7], [0.16, 5.01, 24.32], [2.79, 5.86, 24.17], [0.45, 2.51, 24.71], [-0.97, 1.56, 6.51], [-1.67, 3.86, 6.61], [1.12, 7.19, 6.54], [1.54, 9.47, 6.64], [4.32, 6.9, 8.51], [1.3, 9.86, 8.47], [-2.34, 2.86, 8.56], [-0.21, 10.93, 8.4], [-2.96, 5.53, 8.43], [0.45, 8.03, 8.61], [-4.03, 3.92, 10.48], [1.26, 7.1, 10.62], [-1.59, 4.09, 10.57], [-1.05, 1.11, 10.6], [1.33, 9.91, 12.56], [4.32, 7.01, 12.56], [-0.07, 11.27, 12.56], [3.0, 8.28, 12.56], [0.1, 8.22, 12.56], [-2.62, 5.42, 12.56], [4.51, 6.82, 14.51], [-1.53, 4.28, 14.56], [1.27, 7.16, 14.56], [1.54, 9.7, 14.62], [4.31, 7.02, 16.57], [1.34, 9.89, 16.57], [2.9, 8.38, 16.57], [0.03, 11.17, 16.57], [-2.7, 5.33, 16.57], [0.18, 8.3, 16.57], [1.54, 9.7, 18.52], [1.27, 7.16, 18.58], [-1.53, 4.28, 18.58], [4.51, 6.82, 18.64], [1.31, 9.92, 20.55], [-1.23, 1.28, 20.62], [-0.12, 11.25, 20.55], [-2.6, 2.56, 20.67], [0.07, 8.2, 20.53], [-2.65, 5.42, 20.62], [-0.93, 1.21, 22.62], [-1.25, 4.18, 22.28], [1.28, 6.96, 22.31], [0.96, 9.72, 22.64], [-1.6, 1.71, 24.81], [1.07, 9.59, 24.45], [-2.68, 3.08, 24.14], [-0.49, 10.69, 24.75], [-3.29, 5.44, 24.71], [0.67, 7.69, 24.78], [-4.41, 6.87, 39.57], [-2.56, 3.38, 39.2], [-3.81, 5.74, 39.2], [-1.43, 3.99, 38.29], [-2.66, 6.29, 38.3], [-2.06, 5.13, 37.39], [1.29, 9.76, 37.39], [-4.41, 6.87, 36.49], [-3.18, 4.56, 36.48], [-2.57, 3.41, 35.6], [-3.8, 5.72, 35.6], [-1.43, 3.99, 34.7], [-2.66, 6.29, 34.7], [-2.05, 5.14, 33.81], [1.28, 9.75, 33.81], [-4.41, 6.87, 32.91], [-3.18, 4.56, 32.91], [-2.57, 3.41, 32.01], [-3.8, 5.72, 32.01], [-4.93, 5.14, 31.11], [-2.66, 6.29, 31.11], [-2.05, 5.14, 30.21], [1.28, 9.75, 30.21], [-4.41, 6.87, 29.32], [-3.18, 4.57, 29.31], [-2.56, 3.4, 28.42], [-3.79, 5.73, 28.44], [-4.92, 5.17, 27.52], [-2.65, 6.36, 27.58], [-1.97, 5.19, 26.67], [1.41, 9.82, 26.57], [-3.14, 4.87, 25.97], [-0.91, 5.72, 39.57], [0.94, 2.23, 39.2], [-0.31, 4.59, 39.2], [2.06, 2.83, 38.29], [0.84, 5.14, 38.3], [1.44, 3.98, 37.39], [-0.81, 2.84, 37.39], [-0.91, 5.72, 36.49], [0.32, 3.41, 36.48], [0.93, 2.25, 35.6], [-0.3, 4.56, 35.6], [2.06, 2.83, 34.7], [0.84, 5.14, 34.7], [1.45, 3.99, 33.81], [-0.82, 2.83, 33.81], [-0.91, 5.72, 32.91], [0.32, 3.41, 32.91], [0.93, 2.25, 32.01], [-0.3, 4.56, 32.01], [-1.43, 3.99, 31.11], [0.84, 5.14, 31.11], [1.45, 3.99, 30.21], [-0.82, 2.83, 30.21], [-0.91, 5.72, 29.33], [0.32, 3.4, 29.32], [0.92, 2.24, 28.44], [-0.29, 4.56, 28.43], [-1.41, 3.98, 27.53], [0.81, 5.14, 27.49], [1.36, 3.94, 26.55], [-0.85, 2.81, 26.66], [0.32, 3.13, 25.94], [0.14, 9.18, 39.57], [1.98, 5.69, 39.2], [0.74, 8.05, 39.2], [3.11, 6.29, 38.29], [1.89, 8.6, 38.3], [2.49, 7.44, 37.39], [0.24, 6.3, 37.39], [0.14, 9.18, 36.49], [1.36, 6.87, 36.48], [1.98, 5.72, 35.6], [0.75, 8.02, 35.6], [3.11, 6.29, 34.7], [1.89, 8.6, 34.7], [2.5, 7.45, 33.81], [0.23, 6.29, 33.81], [0.14, 9.18, 32.91], [1.36, 6.87, 32.91], [1.98, 5.72, 32.01], [0.75, 8.02, 32.01], [-0.39, 7.45, 31.11], [1.89, 8.6, 31.11], [2.5, 7.45, 30.21], [0.23, 6.29, 30.21], [0.15, 9.18, 29.31], [1.37, 6.88, 29.29], [1.97, 5.69, 28.39], [0.77, 8.06, 28.4], [-0.41, 7.5, 27.55], [1.93, 8.63, 27.47], [2.48, 7.4, 26.54], [0.23, 6.34, 26.65], [1.21, 7.11, 25.95], [-1.96, 2.26, 39.57], [-0.47, 10.31, 39.2], [4.24, 6.9, 39.2], [-4.93, 5.14, 38.29], [-0.21, 1.68, 38.3], [0.39, 0.52, 37.39], [3.74, 5.15, 37.39], [-1.96, 2.26, 36.49], [4.86, 5.72, 36.48], [-0.47, 10.33, 35.6], [4.25, 6.87, 35.6], [-4.93, 5.14, 34.7], [-0.21, 1.68, 34.7], [0.4, 0.52, 33.81], [3.73, 5.14, 33.81], [-1.96, 2.25, 32.91], [4.86, 5.72, 32.91], [-0.47, 10.33, 32.01], [4.25, 6.87, 32.01], [3.11, 6.29, 31.11], [-0.21, 1.68, 31.11], [0.4, 0.52, 30.21], [3.73, 5.14, 30.21], [-1.96, 2.25, 29.31], [4.86, 5.71, 29.32], [-0.46, 10.32, 28.43], [4.22, 6.86, 28.44], [3.11, 6.25, 27.47], [-0.22, 1.62, 27.56], [0.34, 0.49, 26.71], [3.75, 5.13, 26.58], [5.04, 5.42, 25.98], [2.59, 4.56, 39.57], [-1.51, 6.85, 39.2], [3.19, 3.43, 39.2], [-0.39, 7.45, 38.29], [-1.61, 9.76, 38.3], [-1.01, 8.59, 37.39], [-3.26, 7.45, 37.39], [2.59, 4.56, 36.49], [-2.13, 8.02, 36.48], [-1.52, 6.87, 35.6], [3.2, 3.41, 35.6], [-0.39, 7.45, 34.7], [-1.61, 9.75, 34.7], [-1.0, 8.6, 33.81], [-3.27, 7.45, 33.81], [2.59, 4.56, 32.91], [-2.13, 8.02, 32.91], [-1.52, 6.87, 32.01], [3.2, 3.41, 32.01], [2.06, 2.83, 31.11], [-1.61, 9.75, 31.11], [-1.0, 8.6, 30.21], [-3.27, 7.45, 30.21], [2.58, 4.57, 29.32], [-2.14, 8.04, 29.33], [-1.5, 6.87, 28.48], [3.18, 3.44, 28.44], [2.05, 2.79, 27.53], [-1.62, 9.75, 27.51], [-1.06, 8.57, 26.67], [-3.22, 7.46, 26.73], [-2.29, 8.26, 26.0]], "relaxed_positions_A": [[-1.15, 7.33, 6.51], [-1.85, 9.63, 6.61], [1.29, 1.42, 6.54], [1.71, 3.7, 6.64], [-1.45, 6.9, 8.51], [1.47, 4.09, 8.47], [-2.52, 8.63, 8.56], [-0.03, 5.16, 8.4], [2.82, 5.53, 8.43], [0.63, 2.26, 8.61], [1.75, 3.92, 10.48], [-4.52, 7.1, 10.62], [-1.76, 9.86, 10.57], [-1.23, 6.88, 10.6], [1.51, 4.14, 12.56], [-1.45, 7.01, 12.56], [0.11, 5.5, 12.56], [-2.77, 8.28, 12.56], [0.28, 2.45, 12.56], [3.16, 5.42, 12.56], [-1.26, 6.82, 14.51], [-1.7, 10.05, 14.56], [-4.5, 7.16, 14.56], [1.72, 3.93, 14.62], [-1.47, 7.02, 16.57], [1.52, 4.12, 16.57], [-2.87, 8.38, 16.57], [0.2, 5.4, 16.57], [3.07, 5.33, 16.57], [0.36, 2.53, 16.57], [1.72, 3.93, 18.52], [-4.5, 7.16, 18.58], [-1.7, 10.05, 18.58], [-1.26, 6.82, 18.64], [1.62, 4.06, 20.6], [-1.46, 7.02, 20.69], [0.15, 5.45, 20.67], [-2.76, 8.29, 20.56], [0.25, 2.51, 20.51], [3.1, 5.53, 20.63], [-1.29, 6.79, 22.63], [-1.56, 10.21, 22.51], [-4.39, 7.22, 22.9], [1.81, 3.8, 22.67], [-1.11, 6.3, 24.88], [2.05, 4.32, 24.66], [-2.6, 8.66, 24.69], [0.15, 5.03, 24.3], [2.79, 5.87, 24.13], [0.45, 2.52, 24.69], [-0.97, 1.56, 6.51], [-1.67, 3.86, 6.61], [1.12, 7.19, 6.54], [1.54, 9.47, 6.64], [4.32, 6.9, 8.51], [1.3, 9.86, 8.47], [-2.34, 2.86, 8.56], [-0.21, 10.93, 8.4], [-2.96, 5.53, 8.43], [0.45, 8.03, 8.61], [-4.03, 3.92, 10.48], [1.26, 7.1, 10.62], [-1.59, 4.09, 10.57], [-1.05, 1.11, 10.6], [1.33, 9.91, 12.56], [4.32, 7.01, 12.56], [-0.07, 11.27, 12.56], [3.0, 8.28, 12.56], [0.1, 8.22, 12.56], [-2.62, 5.42, 12.56], [4.51, 6.82, 14.51], [-1.53, 4.28, 14.56], [1.27, 7.16, 14.56], [1.54, 9.7, 14.62], [4.31, 7.02, 16.57], [1.34, 9.89, 16.57], [2.9, 8.38, 16.57], [0.03, 11.17, 16.57], [-2.7, 5.33, 16.57], [0.18, 8.3, 16.57], [1.54, 9.7, 18.52], [1.27, 7.16, 18.58], [-1.53, 4.28, 18.58], [4.51, 6.82, 18.64], [1.31, 9.93, 20.56], [-1.22, 1.28, 20.65], [-0.12, 11.27, 20.55], [-2.6, 2.56, 20.68], [0.07, 8.21, 20.49], [-2.64, 5.41, 20.6], [-0.93, 1.23, 22.59], [-1.24, 4.15, 22.3], [1.34, 6.96, 22.33], [0.95, 9.67, 22.64], [-1.59, 1.69, 24.82], [1.07, 9.59, 24.45], [-2.66, 3.07, 24.14], [-0.49, 10.68, 24.71], [-3.29, 5.42, 24.69], [0.68, 7.7, 24.77], [-4.42, 6.87, 39.57], [-2.57, 3.38, 39.2], [-3.81, 5.74, 39.2], [-1.44, 3.98, 38.29], [-2.66, 6.29, 38.3], [-2.07, 5.13, 37.39], [1.28, 9.76, 37.39], [-4.41, 6.87, 36.49], [-3.19, 4.56, 36.49], [-2.58, 3.41, 35.6], [-3.8, 5.71, 35.6], [-1.44, 3.98, 34.71], [-2.66, 6.29, 34.71], [-2.05, 5.14, 33.81], [1.27, 9.75, 33.81], [-4.41, 6.87, 32.91], [-3.19, 4.56, 32.91], [-2.58, 3.41, 32.01], [-3.8, 5.71, 32.01], [-4.94, 5.14, 31.11], [-2.66, 6.29, 31.11], [-2.05, 5.14, 30.21], [1.27, 9.75, 30.21], [-4.41, 6.87, 29.32], [-3.19, 4.56, 29.31], [-2.56, 3.41, 28.41], [-3.79, 5.72, 28.43], [-4.92, 5.17, 27.5], [-2.65, 6.36, 27.57], [-1.97, 5.18, 26.66], [1.41, 9.82, 26.55], [-3.15, 4.89, 25.98], [-0.92, 5.72, 39.57], [0.93, 2.23, 39.2], [-0.32, 4.59, 39.2], [2.06, 2.83, 38.29], [0.83, 5.14, 38.3], [1.43, 3.98, 37.39], [-0.81, 2.84, 37.39], [-0.91, 5.71, 36.49], [0.31, 3.41, 36.49], [0.92, 2.25, 35.6], [-0.3, 4.56, 35.6], [2.06, 2.83, 34.71], [0.84, 5.14, 34.71], [1.45, 3.98, 33.81], [-0.83, 2.83, 33.81], [-0.91, 5.71, 32.91], [0.31, 3.41, 32.91], [0.92, 2.25, 32.01], [-0.3, 4.56, 32.01], [-1.44, 3.98, 31.11], [0.84, 5.14, 31.11], [1.45, 3.98, 30.21], [-0.83, 2.83, 30.21], [-0.91, 5.72, 29.32], [0.31, 3.41, 29.31], [0.91, 2.24, 28.43], [-0.29, 4.56, 28.41], [-1.42, 3.98, 27.51], [0.81, 5.14, 27.48], [1.35, 3.94, 26.55], [-0.85, 2.8, 26.65], [0.32, 3.12, 25.94], [0.13, 9.18, 39.57], [1.98, 5.69, 39.2], [0.73, 8.05, 39.2], [3.11, 6.29, 38.29], [1.88, 8.6, 38.3], [2.48, 7.44, 37.39], [0.24, 6.3, 37.39], [0.13, 9.18, 36.49], [1.36, 6.87, 36.49], [1.97, 5.71, 35.6], [0.75, 8.02, 35.6], [3.11, 6.29, 34.71], [1.88, 8.6, 34.71], [2.5, 7.44, 33.81], [0.22, 6.29, 33.81], [0.13, 9.18, 32.91], [1.36, 6.87, 32.91], [1.97, 5.71, 32.01], [0.75, 8.02, 32.01], [-0.39, 7.44, 31.11], [1.88, 8.6, 31.11], [2.5, 7.44, 30.21], [0.22, 6.29, 30.21], [0.14, 9.18, 29.31], [1.36, 6.87, 29.29], [1.97, 5.69, 28.39], [0.76, 8.06, 28.4], [-0.42, 7.49, 27.54], [1.93, 8.64, 27.47], [2.48, 7.4, 26.54], [0.24, 6.33, 26.64], [1.22, 7.1, 25.94], [-1.97, 2.25, 39.57], [-0.47, 10.3, 39.2], [4.23, 6.89, 39.2], [-4.94, 5.14, 38.29], [-0.21, 1.68, 38.3], [0.38, 0.51, 37.39], [3.73, 5.14, 37.39], [-1.96, 2.25, 36.49], [4.86, 5.71, 36.49], [-0.48, 10.33, 35.6], [4.25, 6.87, 35.6], [-4.94, 5.14, 34.71], [-0.21, 1.68, 34.71], [0.4, 0.52, 33.81], [3.72, 5.14, 33.81], [-1.96, 2.25, 32.91], [4.86, 5.71, 32.91], [-0.48, 10.33, 32.01], [4.25, 6.87, 32.01], [3.11, 6.29, 31.11], [-0.21, 1.68, 31.11], [0.4, 0.52, 30.21], [3.72, 5.14, 30.21], [-1.97, 2.24, 29.31], [4.85, 5.71, 29.31], [-0.46, 10.31, 28.42], [4.21, 6.85, 28.42], [3.09, 6.25, 27.46], [-0.24, 1.6, 27.54], [0.32, 0.48, 26.67], [3.73, 5.12, 26.54], [5.04, 5.38, 25.96], [2.58, 4.56, 39.57], [-1.52, 6.84, 39.2], [3.18, 3.43, 39.2], [-0.39, 7.44, 38.29], [-1.62, 9.75, 38.3], [-1.02, 8.59, 37.39], [-3.26, 7.45, 37.39], [2.58, 4.56, 36.49], [-2.14, 8.02, 36.49], [-1.53, 6.87, 35.6], [3.2, 3.41, 35.6], [-0.39, 7.44, 34.71], [-1.62, 9.75, 34.71], [-1.0, 8.6, 33.81], [-3.28, 7.44, 33.81], [2.58, 4.56, 32.91], [-2.14, 8.02, 32.91], [-1.53, 6.87, 32.01], [3.2, 3.41, 32.01], [2.06, 2.83, 31.11], [-1.62, 9.75, 31.11], [-1.0, 8.6, 30.21], [-3.28, 7.44, 30.21], [2.58, 4.56, 29.31], [-2.14, 8.03, 29.33], [-1.51, 6.87, 28.46], [3.17, 3.43, 28.42], [2.05, 2.78, 27.52], [-1.61, 9.73, 27.52], [-1.04, 8.57, 26.63], [-3.23, 7.46, 26.7], [-2.3, 8.27, 26.01]], "largest_force_eV_per_A": 0.193}, "notes_on_the_results": {"warnings": ["The slab of BN carries a field, by which its levels are put 0.30 eV higher at the interface than in its middle. The values are less sure for that.", "BN's bare levels, and so the dipole, are those of its partly filled plane, and may be far from a real surface's. So may the line-up, where the crystals hardly bond.", "The crystals have begun to react or mix, and the values include that. These atoms have lost at least half of their shortest bonds to their own crystal, and are bonded to the other: 1 O of Pb₂ZrTiO₆ (from Zr to B).", "The comparison with measurements had no search of the whole zone, and took every spin–orbit shift from r²SCAN, so it doesn't test how the edges of Pb₂ZrTiO₆ are found here."]}, "run_times": ["structure search with the learned potential PET-MAD and D3 (260 atoms): 1,435 s on 16 vCPUs (AMD EPYC).", "r²SCAN+rVV10 potentials and edges of a bulk crystal in our DFT code, 2 runs (2 to 10 atoms): 5 to 7 s each on 16 vCPUs (AMD EPYC).", "HSE06 band edges of a bulk crystal in our DFT code, 2 runs (2 to 10 atoms): 6 to 39 s each on 16 vCPUs (AMD EPYC, Intel Xeon).", "r²SCAN+rVV10 relaxation of a slab in our DFT code, 6 runs (100 to 260 atoms): 78 to 1,794 s each on 16 vCPUs (AMD EPYC, Intel Xeon).", "r²SCAN+rVV10 single point of a slab in our DFT code, 5 runs (100 to 260 atoms): 71 to 619 s each on 16 vCPUs (AMD EPYC, Intel Xeon).", "HSE06 band edges of Pb₂ZrTiO₆, at listed points and over the zone, in our DFT code (10 atoms): 21 s on 16 vCPUs (AMD EPYC).", "HSE06 band edges of Pb₂ZrTiO₆ over the zone, without and with spin–orbit coupling, each started from r²SCAN, in our DFT code (10 atoms): 351 s on 16 vCPUs (Intel Xeon).", "HSE06 band edges of BN, at listed points and over the zone, in our DFT code (2 atoms): 7 s on 16 vCPUs (AMD EPYC)."]}